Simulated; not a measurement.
{"material": "I4/mmm SrO₂(001) on R3m GeTe(11-20)", "family": "junctions of semiconductors and insulators", "design": {"substrate": "GeTe", "film": "SrO2", "fit": 1}, "method": "One abrupt interface between two stoichiometric slabs in vacuum, at 0 K, with the film strained to the substrate. Indices are on the axes of each space group's standard setting. Each crystal was relaxed beforehand in r²SCAN+rVV10 in VASP. The learned potential PET-MAD ranked its faces and endings, and with D3 chose the arrangement, and but for magnetic metals and some other magnets set the film's thinning and inner displacements and each slab's far face, which DFT holds as they are. r²SCAN+rVV10 in our DFT code (PAW, 480 eV, dipole correction) relaxed up to 6 Å on each side of the interface, and the same atoms of each slab alone, for up to three pairs of endings. The values are those of the pair with the highest work of separation less the cost of its two cuts, which is the potential's less what the bare slabs gain in DFT. Band edges are those of the unstrained bulk crystals in HSE06, plus any spin–orbit shift, lined up by the atoms' potentials in each slab's middle, and followed to the interface along any field there. The spin–orbit shifts of GeTe are HSE06's own, on that build. They're how far the whole zone's edges move, against the mean potential, when the coupling is turned on. The spin–orbit shifts of SrO₂ are from r²SCAN in VASP.", "check_against_measurements": {"summary": "The valence offsets were compared with published measurements on 103 pairs, whatever face was measured, and the conduction offsets on 40, many of them derived from measured gaps. They were 0.91 and 0.93 eV off (root mean square). Half of the valence offsets were within 0.38 eV, but 19 missed by over 1 eV, and the worst by 3.9 eV. Sorted afterwards, those with a face that is said to be made neutral by a partly filled plane, or with a warning of a field, did no better than predicting no change, and those with a gap of over 6 eV were about 1.2 eV off. The work and the dipole are unchecked. About a fifth of the library was added after this comparison: most of its magnets, ordered alloys and semimetals, every crystal of over 24 atoms, and those with Pr, Nd or a noble gas.", "properties": {"valence offset": {"bar": "missed, with a mean error in a change of 0.92 eV, against a bar of 0.35 and 1.76 for predicting no change", "least_change_taken_as_resolved": "0.95 eV"}, "conduction offset": {"bar": "missed, with a mean error in a change of 0.70 eV, against a bar of 0.35 and 1.42 for predicting no change", "least_change_taken_as_resolved": "0.95 eV"}}}, "known_limit": "Our DFT code often warns that a k-mesh, which is shifted off Γ, lacks the crystal's symmetry. For 107 bulk crystals with that warning, the HSE06 gaps were within 0.1 eV of VASP's. Its effect on the slabs is untested.", "warnings": ["Nothing tests how far the two crystals would react in time, or whether this interface could be grown. Other faces, endings or oxygen contents can give very different values."], "caution": "Some of these results are doubtful; see the notes after them.", "substrate": {"formula": "GeTe", "space_group": "R3m", "lattice_lengths_A": [4.177, 4.177, 10.751], "face": "(11-20)", "cells_in_the_ending": 1, "outer_planes_before_relaxing": "GeTe, GeTe at 2.1 Å", "on_the_relaxed_bare_face": "each element's outermost atom lies at a depth of 0.0 Å for Te and 0.2 Å for Ge", "hse06_gap_eV": 0.6, "r2scan_rvv10_gap_without_spin_orbit_coupling_eV": 0.55, "spin_orbit_coupling_included": true, "bare_ionisation_energy_eV": 4.65, "bare_electron_affinity_eV": 4.05}, "film": {"formula": "SrO2", "space_group": "I4/mmm", "lattice_lengths_A": [3.532, 3.532, 6.64], "face": "(001)", "cells_in_the_ending": 1, "outer_planes_before_relaxing": "O, Sr at 0.7 Å, O at 1.5 Å", "on_the_relaxed_bare_face": "each element's outermost atom lies at a depth of 0.0 Å for O and 0.8 Å for Sr", "note": "The lattice lengths are the unstrained crystal's, and the bare levels the strained film's.", "hse06_gap_eV": 4.7, "r2scan_rvv10_gap_without_spin_orbit_coupling_eV": 3.46, "spin_orbit_coupling_included": true, "bare_ionisation_energy_eV": 6.03, "bare_electron_affinity_eV": 1.32}, "fit": "6 cells of SrO₂(001) on 3 of GeTe(11-20), with [100] along [1-100], in 77.8 Å² and 174 atoms; the film is strained by +2.4% and +1.5% in the plane and −0.8% along its normal", "values": {"valence_offset_eV": -1.78, "conduction_offset_eV": 2.33, "work_of_separation_J_per_m2": 0.35, "shortest_distance_across_A": 2.86, "interface_dipole_eV": -0.4, "alignment": "straddling (type I), with the lower conduction edge in GeTe and the higher valence edge in GeTe"}, "standard_errors": {}, "definitions": {"valence_offset_eV": "The film's valence edge less the substrate's.", "conduction_offset_eV": "The film's conduction edge less the substrate's.", "work_of_separation_J_per_m2": "The energy to part the interface into two relaxed slabs, with the film still strained.", "shortest_distance_across_A": "The shortest distance between an atom of the substrate and one of the film.", "interface_dipole_eV": "How far joining raises the film's levels against the substrate's, from where a common vacuum level puts them."}, "search": ["the learned potential PET-MAD, with D3's dispersion, relaxed 32 placings, and has a work of separation of 0.36 J/m² for this one", "GeTe ends, before relaxing and in one cell of its face, in GeTe, GeTe at 2.1 Å", "SrO₂ ends, before relaxing and in one cell of its face, in O, Sr at 0.7 Å, O at 1.5 Å"], "other_endings": [], "bonding": "shortest distance across 2.86 Å (O–Ge, the film's atom first); contacts within 1.17 times their covalent radii and 0.7 Å of both atoms' shortest: Sr–Te 3.9 per nm² at 3.53–3.76 Å", "structure": {"cell_A": [[-4.039, 6.002, 0.0], [-8.92, -6.002, 0.0], [0.0, 0.0, 56.0]], "symbols": "Ge Te Ge Te Ge Te Ge Te Ge Te Ge Te Ge Te Ge Te Ge Te Ge Te Ge Te Ge Te Ge Te Ge Te Ge Te Ge Te Ge Te Ge Te Ge Te Ge Te Ge Te Ge Te Ge Te Ge Te Ge Te Ge Te Ge Te Ge Te Ge Te Ge Te Ge Te Ge Te Ge Te O Sr O O Sr O O Sr O O Sr O O Sr O O Sr O O Sr O O Sr O O Sr O O Sr O O Sr O O Sr O O Sr O O Sr O O Sr O O Sr O O Sr O O Sr O O Sr O O Sr O O Sr O O Sr O O Sr O O Sr O O Sr O O Sr O O Sr O O Sr O O Sr O O Sr O O Sr O O Sr O O Sr O O Sr O O Sr O O Sr O", "substrate_atoms": 66, "positions_from_the_learned_potential_A": [[-0.3, 0.07, 7.44], [-4.53, 2.76, 7.17], [-6.56, 2.94, 9.05], [-2.52, -0.22, 9.24], [-0.09, 0.08, 11.52], [-4.5, 2.79, 11.44], [-6.36, 2.99, 13.5], [-2.47, -0.21, 13.5], [-4.06, 5.99, 15.59], [-4.49, 2.79, 15.59], [-6.36, 2.99, 17.68], [-2.47, -0.21, 17.68], [-4.06, 5.99, 19.77], [-4.49, 2.79, 19.77], [-6.36, 2.99, 21.85], [-2.47, -0.21, 21.85], [-0.08, 0.07, 23.86], [-4.5, 2.79, 23.92], [-6.54, 2.9, 26.23], [-2.51, -0.24, 26.12], [-0.3, 0.08, 27.96], [-4.51, 2.75, 28.11], [-8.94, 0.07, 7.44], [-9.13, -3.24, 7.17], [-2.24, 2.94, 9.05], [-11.16, -0.22, 9.24], [-8.73, 0.08, 11.52], [-9.1, -3.21, 11.44], [-2.04, 2.99, 13.5], [-11.11, -0.21, 13.5], [-8.66, -0.01, 15.59], [-9.09, -3.21, 15.59], [-2.04, 2.99, 17.68], [-11.11, -0.21, 17.68], [-8.66, -0.01, 19.77], [-9.09, -3.21, 19.77], [-2.04, 2.99, 21.85], [-11.11, -0.21, 21.85], [-8.72, 0.07, 23.86], [-9.1, -3.21, 23.92], [-2.24, 2.92, 26.23], [-11.16, -0.23, 26.14], [-8.92, 0.08, 27.99], [-9.16, -3.24, 28.11], [-4.62, 0.07, 7.44], [-8.85, 2.76, 7.17], [-6.84, -3.07, 9.05], [-6.84, -0.22, 9.24], [-4.41, 0.08, 11.52], [-4.78, -3.21, 11.44], [-6.64, -3.01, 13.5], [-6.79, -0.21, 13.5], [-4.34, -0.01, 15.59], [-8.81, 2.79, 15.59], [-6.64, -3.01, 17.68], [-6.79, -0.21, 17.68], [-4.34, -0.01, 19.77], [-4.77, -3.21, 19.77], [-6.64, -3.01, 21.85], [-6.79, -0.21, 21.85], [-4.41, 0.06, 23.85], [-4.79, -3.21, 23.93], [-6.85, -3.07, 26.25], [-6.85, -0.23, 26.11], [-4.61, 0.05, 27.94], [-8.84, 2.76, 28.11], [-6.05, 4.56, 48.83], [-6.52, 2.06, 48.03], [-6.04, 4.56, 47.32], [-6.53, 2.07, 45.52], [-7.0, -0.43, 44.77], [-6.51, 2.07, 44.03], [-6.99, -0.43, 42.23], [-6.51, 2.07, 41.48], [-6.99, -0.43, 40.73], [-6.51, 2.07, 38.94], [-6.99, -0.43, 38.19], [-6.51, 2.07, 37.44], [-6.99, -0.43, 35.64], [-6.53, 2.07, 34.9], [-7.02, -0.42, 34.16], [-6.49, 2.08, 32.36], [-7.01, -0.44, 31.66], [-6.58, 2.02, 30.86], [-11.99, 0.55, 48.83], [-3.55, 4.06, 48.03], [-11.99, 0.56, 47.32], [-3.56, 4.07, 45.52], [-4.03, 1.57, 44.77], [-3.54, 4.07, 44.03], [-4.01, 1.57, 42.23], [-3.54, 4.07, 41.48], [-4.01, 1.57, 40.73], [-3.54, 4.07, 38.94], [-4.01, 1.57, 38.19], [-3.54, 4.07, 37.44], [-4.01, 1.57, 35.64], [-3.55, 4.07, 34.9], [-4.04, 1.57, 34.15], [-3.48, 4.09, 32.37], [-4.03, 1.58, 31.63], [-3.61, 4.07, 30.88], [-9.02, 2.55, 48.83], [-9.49, 0.06, 48.03], [-9.01, 2.56, 47.32], [-9.5, 0.07, 45.52], [-9.97, -2.43, 44.77], [-9.48, 0.07, 44.03], [-9.96, -2.44, 42.23], [-9.48, 0.07, 41.48], [-9.96, -2.44, 40.73], [-9.48, 0.07, 38.94], [-9.96, -2.43, 38.19], [-9.48, 0.07, 37.44], [-9.96, -2.44, 35.64], [-9.5, 0.07, 34.9], [-9.99, -2.42, 34.15], [-9.47, 0.13, 32.32], [-9.97, -2.46, 31.59], [-9.55, -0.02, 30.81], [-4.03, 1.55, 48.83], [-4.5, -0.94, 48.03], [-4.02, 1.56, 47.32], [-4.51, -0.93, 45.52], [-9.02, 2.57, 44.77], [-4.49, -0.93, 44.03], [-9.01, 2.57, 42.23], [-4.49, -0.93, 41.48], [-9.01, 2.57, 40.73], [-4.49, -0.93, 38.94], [-9.01, 2.57, 38.19], [-4.49, -0.93, 37.44], [-9.01, 2.57, 35.64], [-4.5, -0.93, 34.9], [-9.04, 2.58, 34.15], [-4.53, -0.92, 32.34], [-9.03, 2.58, 31.6], [-4.48, -0.9, 30.83], [-9.97, -2.45, 48.83], [-1.53, 1.06, 48.03], [-9.97, -2.44, 47.32], [-1.54, 1.07, 45.52], [-6.05, 4.57, 44.77], [-1.52, 1.07, 44.03], [-6.03, 4.57, 42.23], [-1.52, 1.07, 41.48], [-6.03, 4.57, 40.73], [-1.52, 1.07, 38.94], [-6.03, 4.57, 38.19], [-1.52, 1.07, 37.44], [-6.03, 4.57, 35.64], [-1.53, 1.07, 34.9], [-6.06, 4.57, 34.15], [-1.56, 1.0, 32.34], [-6.06, 4.55, 31.61], [-1.52, 1.08, 30.84], [-7.0, -0.45, 48.83], [-7.48, -2.94, 48.03], [-6.99, -0.44, 47.32], [-7.48, -2.93, 45.52], [-11.99, 0.57, 44.77], [-7.46, -2.94, 44.03], [-11.98, 0.57, 42.23], [-7.46, -2.93, 41.48], [-11.98, 0.57, 40.73], [-7.46, -2.94, 38.94], [-11.98, 0.57, 38.19], [-7.46, -2.94, 37.44], [-11.98, 0.57, 35.64], [-7.48, -2.93, 34.9], [-12.01, 0.58, 34.15], [-7.51, -2.93, 32.38], [-11.99, 0.56, 31.66], [-7.45, -2.94, 30.88]], "relaxed_positions_A": [[-0.3, 0.07, 7.44], [-4.53, 2.76, 7.17], [-6.56, 2.94, 9.05], [-2.52, -0.22, 9.24], [-0.09, 0.08, 11.52], [-4.5, 2.79, 11.44], [-6.36, 2.99, 13.5], [-2.47, -0.21, 13.5], [-4.06, 5.99, 15.59], [-4.49, 2.79, 15.59], [-6.36, 2.99, 17.68], [-2.47, -0.21, 17.68], [-4.06, 5.99, 19.77], [-4.49, 2.79, 19.77], [-6.36, 2.99, 21.85], [-2.47, -0.21, 21.85], [-0.08, 0.08, 23.85], [-4.51, 2.78, 23.92], [-6.55, 2.91, 26.21], [-2.54, -0.23, 26.11], [-0.34, 0.1, 27.95], [-4.53, 2.75, 28.08], [-8.94, 0.07, 7.44], [-9.13, -3.24, 7.17], [-2.24, 2.94, 9.05], [-11.16, -0.22, 9.24], [-8.73, 0.08, 11.52], [-9.1, -3.21, 11.44], [-2.04, 2.99, 13.5], [-11.11, -0.21, 13.5], [-8.66, -0.01, 15.59], [-9.09, -3.21, 15.59], [-2.04, 2.99, 17.68], [-11.11, -0.21, 17.68], [-8.66, -0.01, 19.77], [-9.09, -3.21, 19.77], [-2.04, 2.99, 21.85], [-11.11, -0.21, 21.85], [-8.73, 0.07, 23.84], [-9.11, -3.22, 23.92], [-2.26, 2.93, 26.21], [-11.2, -0.22, 26.13], [-8.96, 0.1, 27.98], [-9.18, -3.24, 28.08], [-4.62, 0.07, 7.44], [-8.85, 2.76, 7.17], [-6.84, -3.07, 9.05], [-6.84, -0.22, 9.24], [-4.41, 0.08, 11.52], [-4.78, -3.21, 11.44], [-6.64, -3.01, 13.5], [-6.79, -0.21, 13.5], [-4.34, -0.01, 15.59], [-8.81, 2.79, 15.59], [-6.64, -3.01, 17.68], [-6.79, -0.21, 17.68], [-4.34, -0.01, 19.77], [-4.77, -3.21, 19.77], [-6.64, -3.01, 21.85], [-6.79, -0.21, 21.85], [-4.41, 0.07, 23.84], [-4.8, -3.22, 23.94], [-6.86, -3.07, 26.22], [-6.88, -0.22, 26.11], [-4.64, 0.07, 27.93], [-8.87, 2.76, 28.08], [-6.05, 4.55, 48.79], [-6.52, 2.06, 48.0], [-6.04, 4.56, 47.29], [-6.53, 2.07, 45.48], [-7.0, -0.44, 44.73], [-6.51, 2.06, 43.99], [-6.99, -0.44, 42.19], [-6.51, 2.07, 41.45], [-6.99, -0.44, 40.7], [-6.51, 2.06, 38.9], [-6.99, -0.44, 38.15], [-6.51, 2.06, 37.4], [-6.99, -0.44, 35.61], [-6.53, 2.07, 34.86], [-7.01, -0.42, 34.12], [-6.49, 2.08, 32.33], [-7.0, -0.44, 31.64], [-6.57, 2.03, 30.84], [-12.0, 0.55, 48.79], [-3.55, 4.06, 48.0], [-11.99, 0.56, 47.29], [-3.56, 4.07, 45.48], [-4.03, 1.57, 44.73], [-3.54, 4.07, 43.99], [-4.02, 1.56, 42.19], [-3.54, 4.07, 41.45], [-4.02, 1.56, 40.7], [-3.54, 4.07, 38.9], [-4.02, 1.57, 38.15], [-3.54, 4.07, 37.4], [-4.02, 1.56, 35.61], [-3.55, 4.07, 34.87], [-4.03, 1.57, 34.12], [-3.48, 4.1, 32.35], [-4.03, 1.58, 31.62], [-3.6, 4.07, 30.85], [-9.02, 2.55, 48.79], [-9.5, 0.06, 48.0], [-9.01, 2.56, 47.29], [-9.5, 0.07, 45.48], [-9.98, -2.44, 44.73], [-9.49, 0.06, 43.99], [-9.96, -2.44, 42.19], [-9.49, 0.06, 41.45], [-9.96, -2.44, 40.7], [-9.49, 0.06, 38.9], [-9.96, -2.44, 38.15], [-9.49, 0.06, 37.4], [-9.96, -2.44, 35.61], [-9.5, 0.07, 34.86], [-9.98, -2.42, 34.12], [-9.47, 0.13, 32.28], [-9.97, -2.45, 31.59], [-9.52, -0.02, 30.78], [-4.03, 1.55, 48.79], [-4.5, -0.94, 48.0], [-4.02, 1.56, 47.29], [-4.51, -0.93, 45.48], [-9.02, 2.57, 44.73], [-4.49, -0.94, 43.99], [-9.01, 2.57, 42.19], [-4.49, -0.94, 41.45], [-9.01, 2.56, 40.7], [-4.49, -0.94, 38.9], [-9.01, 2.57, 38.15], [-4.49, -0.94, 37.4], [-9.01, 2.57, 35.61], [-4.5, -0.93, 34.86], [-9.03, 2.58, 34.12], [-4.51, -0.92, 32.31], [-9.02, 2.59, 31.6], [-4.48, -0.89, 30.8], [-9.98, -2.45, 48.79], [-1.53, 1.06, 48.0], [-9.97, -2.44, 47.29], [-1.54, 1.07, 45.48], [-6.05, 4.57, 44.73], [-1.52, 1.06, 43.99], [-6.04, 4.57, 42.19], [-1.52, 1.07, 41.45], [-6.04, 4.57, 40.7], [-1.52, 1.06, 38.9], [-6.04, 4.57, 38.15], [-1.52, 1.06, 37.4], [-6.04, 4.57, 35.61], [-1.53, 1.07, 34.86], [-6.06, 4.57, 34.12], [-1.56, 1.0, 32.31], [-6.05, 4.56, 31.61], [-1.51, 1.1, 30.81], [-7.0, -0.45, 48.79], [-7.48, -2.94, 48.0], [-7.0, -0.44, 47.29], [-7.49, -2.93, 45.48], [-12.0, 0.56, 44.73], [-7.47, -2.94, 43.99], [-11.98, 0.56, 42.19], [-7.47, -2.94, 41.45], [-11.98, 0.56, 40.7], [-7.47, -2.94, 38.9], [-11.98, 0.57, 38.15], [-7.47, -2.94, 37.4], [-11.98, 0.56, 35.61], [-7.47, -2.93, 34.87], [-12.0, 0.58, 34.12], [-7.51, -2.92, 32.35], [-11.99, 0.57, 31.65], [-7.43, -2.94, 30.86]], "largest_force_eV_per_A": 0.053}, "notes_on_the_results": {"warnings": ["The comparison with measurements had no search of the whole zone, and took every spin–orbit shift from r²SCAN, so it doesn't test how the edges of GeTe are found here."]}, "run_times": ["structure search with the learned potential PET-MAD and D3 (174 atoms): 248 s on 16 vCPUs (AMD EPYC).", "r²SCAN+rVV10 potentials and edges of a bulk crystal in our DFT code, 2 runs (2 to 3 atoms): 7 to 11 s each on 16 vCPUs (AMD EPYC, Intel Xeon).", "HSE06 band edges of a bulk crystal in our DFT code, 2 runs (2 to 3 atoms): 8 to 11 s each on 16 vCPUs (AMD EPYC, Intel Xeon).", "r²SCAN+rVV10 relaxation of a slab in our DFT code, 3 runs (66 to 174 atoms): 66 to 449 s each on 16 vCPUs (AMD EPYC).", "r²SCAN+rVV10 single point of a slab in our DFT code, 3 runs (66 to 174 atoms): 66 to 309 s each on 16 vCPUs (AMD EPYC).", "HSE06 band edges of GeTe, at listed points and over the zone, in our DFT code (2 atoms): 11 s on 16 vCPUs (AMD EPYC).", "HSE06 band edges of GeTe over the zone, without and with spin–orbit coupling, each started from r²SCAN, in our DFT code (2 atoms): 110 s on 16 vCPUs (Intel Xeon).", "HSE06 band edges of SrO₂, at listed points and over the zone, in our DFT code (3 atoms): 11 s on 16 vCPUs (Intel Xeon)."]}